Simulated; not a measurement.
{"series": "added HCl, on a rearranged form of amorphous InGaZnO₄ with OH", "what_changes": "the coverage", "about": "These values are gathered from the members' own records, and the series may have further members that aren't given here. A pair of members is compared in the methods that have both. The methods disagree on it if two put it in opposite orders, each by more than any stated margin, and it's otherwise too close to tell if one is within that margin. Signs are counted likewise. A percentage is null where the mean size is within the margin. Agreement between methods doesn't show that they're right.", "quantities": [{"quantity": "the mean energy of HCl(g) → HCl(surface, split or whole), in eV", "methods_and_checks": ["r²SCAN+rVV10, on the lowest structures that a search on learned potentials and DFT's relaxations found. A mean or a change counts from the starting surface. RPBE, rev-vdW-DF2 and HSE06 are single points on the r²SCAN+rVV10 structures and lattice, and of those only rev-vdW-DF2 has dispersion. The cell keeps the untreated lattice, so a modified layer can be strained. Energies have no zero-point, thermal or spin–orbit terms, and none is a barrier. These values haven't been checked against measurements. The starting surface is a rearranged form, which a search with nothing added found below the surface as it was first made."], "members": [{"member": "0.9 per nm²", "note": "Back bonds broken in the cell: 3 (2 of them to the starting surface's bridging OH, NHₓ or F). Added atoms that lie beneath a neighbour, other than H on N, O or a halogen: 0. Still whole: 0 of the 1 HCl. New bonds among the surface's own atoms: 1 Zn–O. Formed, and still on the surface: 1 H₂O (1 bonded to an atom of the surface).", "r²SCAN+rVV10": -2.04, "RPBE": -1.35, "rev-vdW-DF2": -1.92, "HSE06": -1.75}, {"member": "1.7 per nm²", "note": "Back bonds broken in the cell: 4 (2 of them to the starting surface's bridging OH, NHₓ or F). Added atoms that lie beneath a neighbour, other than H on N, O or a halogen: 0. Still whole: 0 of the 2 HCl. New bonds among the surface's own atoms: 1 Zn–O. Formed, and still on the surface: 1 H₂O (1 bonded to an atom of the surface).", "r²SCAN+rVV10": -1.84, "RPBE": -1.24, "rev-vdW-DF2": -1.7, "HSE06": -1.62}, {"member": "3.4 per nm²", "note": "Back bonds broken in the cell: 4. Added atoms that lie beneath a neighbour, other than H on N, O or a halogen: 0. Atoms other than H, N, O, S and halogens that lie over 1.2 Å from the starting places that they best match: 1 Zn (up to 1.4 Å). Still whole: 0 of the 4 HCl. New bonds among the surface's own atoms: 2 Ga–O. New bonds to the starting surface's terminal groups aren't counted, though those can take part.", "r²SCAN+rVV10": -1.71, "RPBE": -0.92, "rev-vdW-DF2": -1.51, "HSE06": -1.38}, {"member": "5.2 per nm²", "note": "Back bonds broken in the cell: 9 (1 of them to the starting surface's bridging OH, NHₓ or F). Added atoms that lie beneath a neighbour, other than H on N, O or a halogen: 1. Atoms other than H, N, O, S and halogens that lie over 1.2 Å from the starting places that they best match: 2 Zn (up to 6.1 Å; 2 lifted by over 1.5 Å, and at most 2.9). Still whole: 0 of the 6 HCl. New bonds among the surface's own atoms: 1 Ga–O and 2 Zn–O. New bonds to the starting surface's terminal groups aren't counted, though those can take part. Formed, and still on the surface: 1 H₂O (1 bonded to an atom of the surface).", "r²SCAN+rVV10": -1.59, "RPBE": -0.95, "rev-vdW-DF2": -1.42, "HSE06": -1.34}, {"member": "6.9 per nm²", "note": "Back bonds broken in the cell: 11 (3 of them to the starting surface's bridging OH, NHₓ or F). Added atoms that lie beneath a neighbour, other than H on N, O or a halogen: 2. Atoms other than H, N, O, S and halogens that lie over 1.2 Å from the starting places that they best match: 2 Zn (up to 6.3 Å; 2 lifted by over 1.5 Å, and at most 3.2). Still whole: 0 of the 8 HCl. New bonds among the surface's own atoms: 1 Ga–O and 1 Zn–O. New bonds to the starting surface's terminal groups aren't counted, though those can take part. Formed, and still on the surface: 2 H₂O (1 bonded to an atom of the surface).", "r²SCAN+rVV10": -1.48, "RPBE": -0.89, "rev-vdW-DF2": -1.33, "HSE06": -1.24}], "agreement": {"margin": 0.03, "all methods": {"on_each_member's_sign": {"agree": 5, "disagree": 0}, "on_each_pair's_order": {"agree": 8, "disagree": 0, "too_close_to_tell": 2}}, "RPBE against r²SCAN+rVV10": {"on_each_member's_sign": {"agree": 5, "disagree": 0}, "on_each_pair's_order": {"agree": 8, "disagree": 0, "too_close_to_tell": 2}, "mean_difference": 0.662, "mean_absolute_difference_as_percent_of_the_mean_size": 38.2, "mean_absolute_difference_in_changes_between_members_as_percent_of_their_mean_size": 35.8}, "rev-vdW-DF2 against r²SCAN+rVV10": {"on_each_member's_sign": {"agree": 5, "disagree": 0}, "on_each_pair's_order": {"agree": 10, "disagree": 0}, "mean_difference": 0.156, "mean_absolute_difference_as_percent_of_the_mean_size": 9.0, "mean_absolute_difference_in_changes_between_members_as_percent_of_their_mean_size": 13.9}, "HSE06 against r²SCAN+rVV10": {"on_each_member's_sign": {"agree": 5, "disagree": 0}, "on_each_pair's_order": {"agree": 10, "disagree": 0}, "mean_difference": 0.266, "mean_absolute_difference_as_percent_of_the_mean_size": 15.4, "mean_absolute_difference_in_changes_between_members_as_percent_of_their_mean_size": 19.7}}}, {"quantity": "the rise of the vacuum level over the slab's inside, in eV", "methods_and_checks": ["r²SCAN+rVV10, on the lowest structures that a search on learned potentials and DFT's relaxations found. A mean or a change counts from the starting surface. RPBE, rev-vdW-DF2 and HSE06 are single points on the r²SCAN+rVV10 structures and lattice, and of those only rev-vdW-DF2 has dispersion. The cell keeps the untreated lattice, so a modified layer can be strained. Energies have no zero-point, thermal or spin–orbit terms, and none is a barrier. These values haven't been checked against measurements. The starting surface is a rearranged form, which a search with nothing added found below the surface as it was first made. A rebuilt layer's shift of levels depends on the structure that its search ended in, which all the methods share. In 76 such layers a second search moved it by a mean 22% (0.24 eV) in r²SCAN+rVV10, and by up to 2 eV, with a change of sign. It moved 78 plain overlayers' shifts by a mean 4%, and seven of those by 0.05 to 0.5 eV."], "members": [{"member": "0.9 per nm²", "r²SCAN+rVV10": 0.47, "RPBE": 0.46, "rev-vdW-DF2": 0.44, "HSE06": 0.48}, {"member": "1.7 per nm²", "r²SCAN+rVV10": 0.41, "RPBE": 0.42, "rev-vdW-DF2": 0.4, "HSE06": 0.4}, {"member": "3.4 per nm²", "r²SCAN+rVV10": 1.26, "RPBE": 1.25, "rev-vdW-DF2": 1.2, "HSE06": 1.29}, {"member": "5.2 per nm²", "r²SCAN+rVV10": 1.16, "RPBE": 1.16, "rev-vdW-DF2": 1.09, "HSE06": 1.18}, {"member": "6.9 per nm²", "r²SCAN+rVV10": 1.71, "RPBE": 1.71, "rev-vdW-DF2": 1.61, "HSE06": 1.76}], "agreement": {"margin": 0.03, "all methods": {"on_each_member's_sign": {"agree": 5, "disagree": 0}, "on_each_pair's_order": {"agree": 10, "disagree": 0}}, "RPBE against r²SCAN+rVV10": {"on_each_member's_sign": {"agree": 5, "disagree": 0}, "on_each_pair's_order": {"agree": 10, "disagree": 0}, "mean_difference": -0.002, "mean_absolute_difference_as_percent_of_the_mean_size": 0.6, "mean_absolute_difference_in_changes_between_members_as_percent_of_their_mean_size": 1.5}, "rev-vdW-DF2 against r²SCAN+rVV10": {"on_each_member's_sign": {"agree": 5, "disagree": 0}, "on_each_pair's_order": {"agree": 10, "disagree": 0}, "mean_difference": -0.054, "mean_absolute_difference_as_percent_of_the_mean_size": 5.4, "mean_absolute_difference_in_changes_between_members_as_percent_of_their_mean_size": 6.5}, "HSE06 against r²SCAN+rVV10": {"on_each_member's_sign": {"agree": 5, "disagree": 0}, "on_each_pair's_order": {"agree": 10, "disagree": 0}, "mean_difference": 0.02, "mean_absolute_difference_as_percent_of_the_mean_size": 2.4, "mean_absolute_difference_in_changes_between_members_as_percent_of_their_mean_size": 4.1}}}, {"quantity": "the energy to take off H₂O(g), in eV", "methods_and_checks": ["r²SCAN+rVV10. Each value is one local removal from the lowest structure that a search found, with ligands from within 5 Å. What stays behind was only relaxed, so a value is an upper bound, and can jump by several eV between members with the atom that was within reach and how well its hole heals. All the methods share those structures, so their agreement doesn't make such a jump a trend in etching. None has been checked against a measurement. RPBE, rev-vdW-DF2 and HSE06 are single points on the r²SCAN+rVV10 structures and lattice, and of those only rev-vdW-DF2 has dispersion. The cell keeps the untreated lattice, so a modified layer can be strained. Energies have no zero-point, thermal or spin–orbit terms, and none is a barrier."], "members": [{"member": "0.9 per nm²", "note": "Bonds cut: 1 Zn–O. It had 2 of its 2 ligands already.", "r²SCAN+rVV10": 1.15, "RPBE": 0.39, "rev-vdW-DF2": 0.99, "HSE06": 0.79}, {"member": "1.7 per nm²", "note": "Bonds cut: 1 Zn–O. It had 2 of its 2 ligands already.", "r²SCAN+rVV10": 1.09, "RPBE": 0.25, "rev-vdW-DF2": 0.95, "HSE06": 0.68}, {"member": "3.4 per nm²", "note": "Bonds cut: 2 Zn–O and 1 O–H. It had 1 of its 2 ligands, and took 1 from other atoms.", "r²SCAN+rVV10": 0.96, "RPBE": 0.68, "rev-vdW-DF2": 0.88, "HSE06": 0.87}, {"member": "5.2 per nm²", "note": "Bonds cut: 1 Zn–O. It had 2 of its 2 ligands already.", "r²SCAN+rVV10": 0.98, "RPBE": 0.42, "rev-vdW-DF2": 0.8, "HSE06": 0.76}, {"member": "6.9 per nm²", "note": "Bonds cut: none. It had 2 of its 2 ligands already.", "r²SCAN+rVV10": 0.84, "RPBE": 0.33, "rev-vdW-DF2": 0.75, "HSE06": 0.59}], "agreement": {"margin": 0.03, "all methods": {"on_each_member's_sign": {"agree": 5, "disagree": 0}, "on_each_pair's_order": {"agree": 4, "disagree": 4, "too_close_to_tell": 2}}, "RPBE against r²SCAN+rVV10": {"on_each_member's_sign": {"agree": 5, "disagree": 0}, "on_each_pair's_order": {"agree": 4, "disagree": 4, "too_close_to_tell": 2}, "mean_difference": -0.59, "mean_absolute_difference_as_percent_of_the_mean_size": 58.8, "mean_absolute_difference_in_changes_between_members_as_percent_of_their_mean_size": 182.7}, "rev-vdW-DF2 against r²SCAN+rVV10": {"on_each_member's_sign": {"agree": 5, "disagree": 0}, "on_each_pair's_order": {"agree": 9, "disagree": 0, "too_close_to_tell": 1}, "mean_difference": -0.13, "mean_absolute_difference_as_percent_of_the_mean_size": 12.9, "mean_absolute_difference_in_changes_between_members_as_percent_of_their_mean_size": 36.0}, "HSE06 against r²SCAN+rVV10": {"on_each_member's_sign": {"agree": 5, "disagree": 0}, "on_each_pair's_order": {"agree": 5, "disagree": 3, "too_close_to_tell": 2}, "mean_difference": -0.266, "mean_absolute_difference_as_percent_of_the_mean_size": 26.5, "mean_absolute_difference_in_changes_between_members_as_percent_of_their_mean_size": 104.0}}}, {"quantity": "the energy to take off ZnCl₂(g), in eV", "methods_and_checks": ["r²SCAN+rVV10. Each value is one local removal from the lowest structure that a search found, with ligands from within 5 Å. What stays behind was only relaxed, so a value is an upper bound, and can jump by several eV between members with the atom that was within reach and how well its hole heals. All the methods share those structures, so their agreement doesn't make such a jump a trend in etching. None has been checked against a measurement. RPBE, rev-vdW-DF2 and HSE06 are single points on the r²SCAN+rVV10 structures and lattice, and of those only rev-vdW-DF2 has dispersion. The cell keeps the untreated lattice, so a modified layer can be strained. Energies have no zero-point, thermal or spin–orbit terms, and none is a barrier."], "members": [{"member": "1.7 per nm²", "note": "Bonds cut: 4 Zn–O, 1 Ga–Cl and 1 In–Cl. It had none of its 2 ligands, and took 2 from other atoms. With the rest in its lowest known form it would be 3.42 eV in r²SCAN+rVV10.", "r²SCAN+rVV10": 4.28, "RPBE": 2.73, "rev-vdW-DF2": 3.72, "HSE06": 3.72}, {"member": "3.4 per nm²", "note": "Bonds cut: 2 Zn–O and 2 Ga–Cl. It had 1 of its 2 ligands, and took 1 from other atoms.", "r²SCAN+rVV10": 2.54, "RPBE": 0.92, "rev-vdW-DF2": 2.09, "HSE06": 1.68}, {"member": "5.2 per nm²", "note": "Bonds cut: 3 Zn–O and 1 Zn–Cl. It had 1 of its 2 ligands, and took 1 from other atoms.", "r²SCAN+rVV10": 2.89, "RPBE": 1.12, "rev-vdW-DF2": 2.33, "HSE06": 2.07}, {"member": "6.9 per nm²", "note": "Bonds cut: 1 Zn–O and 1 Zn–Cl. It had 2 of its 2 ligands already. With the rest in its lowest known form it would be 1.75 eV in r²SCAN+rVV10.", "r²SCAN+rVV10": 2.3, "RPBE": 1.07, "rev-vdW-DF2": 1.93, "HSE06": 1.76}], "agreement": {"margin": 0.03, "all methods": {"on_each_member's_sign": {"agree": 4, "disagree": 0}, "on_each_pair's_order": {"agree": 5, "disagree": 1}}, "RPBE against r²SCAN+rVV10": {"on_each_member's_sign": {"agree": 4, "disagree": 0}, "on_each_pair's_order": {"agree": 5, "disagree": 1}, "mean_difference": -1.54, "mean_absolute_difference_as_percent_of_the_mean_size": 51.4, "mean_absolute_difference_in_changes_between_members_as_percent_of_their_mean_size": 26.9}, "rev-vdW-DF2 against r²SCAN+rVV10": {"on_each_member's_sign": {"agree": 4, "disagree": 0}, "on_each_pair's_order": {"agree": 6, "disagree": 0}, "mean_difference": -0.485, "mean_absolute_difference_as_percent_of_the_mean_size": 16.2, "mean_absolute_difference_in_changes_between_members_as_percent_of_their_mean_size": 10.8}, "HSE06 against r²SCAN+rVV10": {"on_each_member's_sign": {"agree": 4, "disagree": 0}, "on_each_pair's_order": {"agree": 5, "disagree": 1}, "mean_difference": -0.695, "mean_absolute_difference_as_percent_of_the_mean_size": 23.1, "mean_absolute_difference_in_changes_between_members_as_percent_of_their_mean_size": 19.4}}}, {"quantity": "the energy to take off GaCl₃(g), in eV", "methods_and_checks": ["r²SCAN+rVV10. Each value is one local removal from the lowest structure that a search found, with ligands from within 5 Å. What stays behind was only relaxed, so a value is an upper bound, and can jump by several eV between members with the atom that was within reach and how well its hole heals. All the methods share those structures, so their agreement doesn't make such a jump a trend in etching. None has been checked against a measurement. RPBE, rev-vdW-DF2 and HSE06 are single points on the r²SCAN+rVV10 structures and lattice, and of those only rev-vdW-DF2 has dispersion. The cell keeps the untreated lattice, so a modified layer can be strained. Energies have no zero-point, thermal or spin–orbit terms, and none is a barrier."], "members": [{"member": "3.4 per nm²", "note": "Bonds cut: 2 Zn–Cl, 4 Ga–O and 1 Ga–Cl. It had 1 of its 3 ligands, and took 2 from other atoms.", "r²SCAN+rVV10": 3.8, "RPBE": 1.39, "rev-vdW-DF2": 3.11, "HSE06": 2.66}, {"member": "5.2 per nm²", "note": "Bonds cut: 3 Ga–O and 2 Zn–Cl. It had 1 of its 3 ligands, and took 2 from other atoms.", "r²SCAN+rVV10": 4.64, "RPBE": 2.05, "rev-vdW-DF2": 3.87, "HSE06": 3.5}, {"member": "6.9 per nm²", "note": "Bonds cut: 3 Ga–O and 2 Zn–Cl. It had 1 of its 3 ligands, and took 2 from other atoms.", "r²SCAN+rVV10": 5.07, "RPBE": 1.83, "rev-vdW-DF2": 4.24, "HSE06": 3.55}], "agreement": {"margin": 0.03, "all methods": {"on_each_member's_sign": {"agree": 3, "disagree": 0}, "on_each_pair's_order": {"agree": 2, "disagree": 1}}, "RPBE against r²SCAN+rVV10": {"on_each_member's_sign": {"agree": 3, "disagree": 0}, "on_each_pair's_order": {"agree": 2, "disagree": 1}, "mean_difference": -2.75, "mean_absolute_difference_as_percent_of_the_mean_size": 61.0, "mean_absolute_difference_in_changes_between_members_as_percent_of_their_mean_size": 65.4}, "rev-vdW-DF2 against r²SCAN+rVV10": {"on_each_member's_sign": {"agree": 3, "disagree": 0}, "on_each_pair's_order": {"agree": 3, "disagree": 0}, "mean_difference": -0.763, "mean_absolute_difference_as_percent_of_the_mean_size": 17.0, "mean_absolute_difference_in_changes_between_members_as_percent_of_their_mean_size": 11.0}, "HSE06 against r²SCAN+rVV10": {"on_each_member's_sign": {"agree": 3, "disagree": 0}, "on_each_pair's_order": {"agree": 3, "disagree": 0}, "mean_difference": -1.27, "mean_absolute_difference_as_percent_of_the_mean_size": 28.1, "mean_absolute_difference_in_changes_between_members_as_percent_of_their_mean_size": 29.9}}}]}